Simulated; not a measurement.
{"formula": "Ba3Pd4Al7", "space_group": "C2/m", "property": "Bader charges", "method": {"name": "r²SCAN, with Bader's analysis of the density", "program": "our DFT code", "known_error": "In our tests on over 100 crystals, our DFT code's and VASP's mean charges of an element differed by 0.01 e in the median, and by about 0.3 e at most, in perchlorates, where our DFT code's match a calculation with all the electrons."}, "notes": ["Sites are numbered by element in the order of the structure's list, and are given only where an element's atoms differ by 0.05 e or more.", "A Bader charge is not an oxidation state: in a salt it's usually smaller, and in an alloy it also counts how the atoms share the space.", "Our own script averages the atoms' charges, and gives any maximum of the density on a bond between two like atoms of a non-metal or metalloid to those atoms.", "Electrons between the atoms, as in an electride, count as an atom's unless the density has a maximum there."], "caution": "The crystal's structure or ground state is in some doubt; see the notes after the results.", "values": {"mean_charges_e": {"Ba": 1.18, "Pd": -2.23, "Al": 0.77}, "charges_of_unlike_sites_e": {"Pd1": -2.47, "Pd2": -1.98, "Al1": -0.01, "Al2": 1.04, "Al3": 0.61, "Al4": 1.04}, "mean_basin_volumes_Å3": {"Ba": 28.1, "Pd": 30.9, "Al": 16.2}}, "structure": {"cell": {"a": 16.859, "b": 4.387, "c": 11.257, "beta": 129.54}, "sites": [["Ba", "2a", 0, 0, 0], ["Ba", "4i", 0.2817, 0, 0.292], ["Pd", "4i", 0.1091, 0, 0.815], ["Pd", "4i", 0.3183, 0, 0.6018], ["Al", "2c", 0, 0, 0.5], ["Al", "4i", 0.1115, 0, 0.3999], ["Al", "4i", 0.3099, 0, 1.0144], ["Al", "4i", 0.5062, 0, 0.706]], "relaxed_in": "r²SCAN", "starting_structure": "a guess, made by putting other elements into a known structure and scaling its cell"}, "ground_state": {"method": "r²SCAN", "program": "our DFT code", "energy_above_hull_meV_per_atom": 103, "magnetic_order": "none"}, "notes_on_the_results": {"notes": ["The remaining notes are on the crystal's structure and ground state.", "The crystal's relaxation moved far from the starting structure."]}, "run_times": {"this_property": ["Our DFT code, r²SCAN single point with Bader charges (14 atoms, 288 k-points): 21 s on 16 vCPUs (AMD EPYC)."]}}